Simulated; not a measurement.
{"series": "OH replaced by X (3.8 per nm², or 1 for each (1×1) cell of the unreconstructed face), on hydroxylated monoclinic HfO₂(001), with 7.6 bridging OH per nm²", "what_changes": "the halogen X", "about": "These values are gathered from the members' own records, and the series may have further members that aren't given here. A pair of members is compared in the methods that have both. The methods disagree on it if two put it in opposite orders, each by more than any stated margin, and it's otherwise too close to tell if one is within that margin. Signs are counted likewise. A percentage is null where the mean size is within the margin. Agreement between methods doesn't show that they're right.", "quantities": [{"quantity": "the mean energy of OH(surface) + HX(g) → X(surface) + H₂O(g), in eV", "methods_and_checks": ["r²SCAN+rVV10, on the lowest structures that a search on learned potentials and DFT's relaxations found. A mean or a change counts from the starting surface. RPBE, rev-vdW-DF2 and HSE06 are single points on the r²SCAN+rVV10 structures and lattice, and of those only rev-vdW-DF2 has dispersion. The cell keeps the untreated lattice, so a modified layer can be strained. Energies have no zero-point, thermal or spin–orbit terms, and none is a barrier. These values haven't been checked against measurements."], "members": [{"member": "F", "note": "The added atoms lie on the surface, and break none of its back bonds.", "r²SCAN+rVV10": -0.45, "RPBE": -0.55, "rev-vdW-DF2": -0.42, "HSE06": -0.47}, {"member": "Cl", "note": "The added atoms lie on the surface, and break none of its back bonds.", "r²SCAN+rVV10": 0.02, "RPBE": -0.06, "rev-vdW-DF2": 0.01, "HSE06": -0.02}, {"member": "Br", "note": "The added atoms lie on the surface, and break none of its back bonds.", "r²SCAN+rVV10": -0.01, "RPBE": -0.03, "rev-vdW-DF2": -0.01, "HSE06": 0.0}], "agreement": {"margin": 0.03, "all methods": {"on_each_member's_sign": {"agree": 1, "disagree": 0, "too_close_to_tell": 2}, "on_each_pair's_order": {"agree": 2, "disagree": 0, "too_close_to_tell": 1}}, "RPBE against r²SCAN+rVV10": {"on_each_member's_sign": {"agree": 1, "disagree": 0, "too_close_to_tell": 2}, "on_each_pair's_order": {"agree": 2, "disagree": 0, "too_close_to_tell": 1}, "mean_difference": -0.0667, "mean_absolute_difference_as_percent_of_the_mean_size": 41.7, "mean_absolute_difference_in_changes_between_members_as_percent_of_their_mean_size": 17.0}, "rev-vdW-DF2 against r²SCAN+rVV10": {"on_each_member's_sign": {"agree": 1, "disagree": 0, "too_close_to_tell": 2}, "on_each_pair's_order": {"agree": 2, "disagree": 0, "too_close_to_tell": 1}, "mean_difference": 0.00667, "mean_absolute_difference_as_percent_of_the_mean_size": 8.3, "mean_absolute_difference_in_changes_between_members_as_percent_of_their_mean_size": 8.5}, "HSE06 against r²SCAN+rVV10": {"on_each_member's_sign": {"agree": 1, "disagree": 0, "too_close_to_tell": 2}, "on_each_pair's_order": {"agree": 2, "disagree": 0, "too_close_to_tell": 1}, "mean_difference": -0.0167, "mean_absolute_difference_as_percent_of_the_mean_size": 14.6, "mean_absolute_difference_in_changes_between_members_as_percent_of_their_mean_size": 10.6}}}, {"quantity": "the rise of the vacuum level over the slab's inside, in eV", "methods_and_checks": ["r²SCAN+rVV10, on the lowest structures that a search on learned potentials and DFT's relaxations found. A mean or a change counts from the starting surface. RPBE, rev-vdW-DF2 and HSE06 are single points on the r²SCAN+rVV10 structures and lattice, and of those only rev-vdW-DF2 has dispersion. The cell keeps the untreated lattice, so a modified layer can be strained. Energies have no zero-point, thermal or spin–orbit terms, and none is a barrier. These values haven't been checked against measurements."], "members": [{"member": "F", "r²SCAN+rVV10": 0.78, "RPBE": 0.75, "rev-vdW-DF2": 0.76, "HSE06": 0.79}, {"member": "Cl", "r²SCAN+rVV10": 0.85, "RPBE": 0.88, "rev-vdW-DF2": 0.8, "HSE06": 0.85}, {"member": "Br", "r²SCAN+rVV10": 1.08, "RPBE": 1.08, "rev-vdW-DF2": 1.0, "HSE06": 1.08}], "agreement": {"margin": 0.03, "all methods": {"on_each_member's_sign": {"agree": 3, "disagree": 0}, "on_each_pair's_order": {"agree": 3, "disagree": 0}}, "RPBE against r²SCAN+rVV10": {"on_each_member's_sign": {"agree": 3, "disagree": 0}, "on_each_pair's_order": {"agree": 3, "disagree": 0}, "mean_difference": 0.0, "mean_absolute_difference_as_percent_of_the_mean_size": 2.2, "mean_absolute_difference_in_changes_between_members_as_percent_of_their_mean_size": 20.0}, "rev-vdW-DF2 against r²SCAN+rVV10": {"on_each_member's_sign": {"agree": 3, "disagree": 0}, "on_each_pair's_order": {"agree": 3, "disagree": 0}, "mean_difference": -0.05, "mean_absolute_difference_as_percent_of_the_mean_size": 5.5, "mean_absolute_difference_in_changes_between_members_as_percent_of_their_mean_size": 20.0}, "HSE06 against r²SCAN+rVV10": {"on_each_member's_sign": {"agree": 3, "disagree": 0}, "on_each_pair's_order": {"agree": 3, "disagree": 0}, "mean_difference": 0.00333, "mean_absolute_difference_as_percent_of_the_mean_size": 0.4, "mean_absolute_difference_in_changes_between_members_as_percent_of_their_mean_size": 3.3}}}]}